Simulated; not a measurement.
{"subject": "a clean grain boundary", "material": "NiAl (CsCl type)", "boundary": "Σ11 (441)/(-2-25)[1-10] asymmetric tilt boundary", "method": "Plane-wave PAW DFT in our DFT code, at 0 K, without vibrations or spin–orbit coupling. The cell is a periodic bicrystal of 100 atoms, with two equivalent boundaries about 13 Å apart. r²SCAN relaxed its atoms (to 0.01 eV/Å, from a shaken start in place of the program's test for saddles) and its third vector, with the other two held at r²SCAN's bulk lattice. The boundary's energy is the bicrystal's excess over the perfect crystal, on the same k-points in the plane. The work of separation is the energy to part one boundary into two faces in the same repeat, so it has no plastic work and no larger reconstruction. The faces are as the cut leaves them, and may keep part of the boundary. r²SCAN relaxed the faces on a coarser mesh, and their energy is on the bicrystal's. The values in PBEsol and RPBE are single points on r²SCAN's structures, scaled evenly to each method's own bulk volume. The bicrystal's mesh has 72 k-points, a Gaussian smearing of 0.15 eV is extrapolated to none, and the smooth cutoff's middle is 480 eV in r²SCAN, 450 eV in PBEsol and 450 eV in RPBE. The search for lower electronic states was on for these energies.", "search": "Potentials only proposed the structures. 280 trials, many with annealing, varied the grains' slide and the boundary's number of atoms, in repeats of up to 2 coincidence cells, at the crystal's own composition. Most ran on the learned potential NEP89, and the learned potential PET-MAD ranked the best. The first two searches, which were independent, ended on the same energy. r²SCAN relaxed 5 candidates, and this is the lowest that ended soundly, or the simplest within 0.003 J/m² plus 0.7% of it. The cut is the weakest that the potential found among 86 flat and wavy ones, with the two weakest compared in r²SCAN.", "lab_check": "Our energies of conducting compounds' boundaries have no lab check, as we found no usable measurement.", "our_tests": "These are of samples from all our crystals. Of 62 boundaries searched again, about three times as long and from other seeds, 4 fell by 3 to 5% in energy and no other by over 1%. In 30, grains 1.7 times as thick changed the energy by 1.3% on average (at most 6.5%), and the excess volume by 0.03 Å (10% of its mean). Relaxing 13 again, with no symmetry and the program's own tolerances and test for saddles, left 12 within 0.5%, while one grain of the other transformed. On six, VASP's r²SCAN was within 3% of our DFT code's in the work of separation, and in the energy within 4%, or 0.003 J/m² for a twin of 0.02.", "doubts": ["Its work of separation is an upper bound, as a larger repeat or a further search may find a weaker cut."], "geometry": {"disorientation_deg": 50.5, "lower_grain's_directions": {"x": "[1-10]", "y": "[11-8]"}, "r²SCAN_lattice_constants_A": [2.864, 2.864, 2.864], "in_series": ["the misorientation of the (113) twin, on other planes through [1-10], at 54.7° (the plane's inclination to (113))"]}, "boundary_energy_J_m2": {"r²SCAN": 1.075, "PBEsol": 0.991, "RPBE": 0.882}, "work_of_separation_J_m2": {"r²SCAN": 3.16, "PBEsol": 3.31, "RPBE": 2.56}, "agreement": "The methods agree on the sign of the boundary's energy, and span 18% of r²SCAN's value. The methods agree on the sign of the work of separation, and span 24% of r²SCAN's value.", "r²SCAN_form": {"about": "A bond joins unlike atoms within 3.1 Å, so any between like atoms go uncounted. An atom is disturbed if its nearest shells, of twelve or more atoms, lie, as a root mean square, over a tenth of the shortest bond from their places in either grain. A hole's radius is the distance from its middle to the nearest nucleus. Counts are for one boundary.", "excess_volume_A3_per_A2": 0.36, "repeat_in_coincidence_cells": 1, "repeat's_area_A2": 47.1, "the_boundary's_plane_is": "no mirror or glide plane", "disturbed_atoms_per_nm2": 38.2, "net_bonds_missing_per_nm2": 12.7, "bonds_cut_in_separation_per_nm2": 27.6, "shortest_distances_A": {"bicrystal": {"Al–Al": 2.69, "Al–Ni": 2.24, "Ni–Ni": 2.4}, "bulk": {"Al–Al": 2.86, "Al–Ni": 2.48, "Ni–Ni": 2.86}}, "roomiest_hole's_radius_A": {"bicrystal": 1.96, "bulk": 1.6}}, "r²SCAN_sites": {"about": "The 12 most disturbed of the boundary's unlike sites, and then the bulk's.", "columns": ["element", "height_over_the_boundary_A", "in_each_repeat", "bonds", "shortest_bond_A", "mean_bond_A", "voronoi_volume_A3"], "rows": [["Al", -0.17, 1, 8, 2.49, 2.67, 14.5], ["Al", 0.53, 1, 7, 2.4, 2.51, 12.6], ["Ni", -0.87, 1, 7, 2.24, 2.48, 11.8], ["Ni", 0.97, 1, 7, 2.39, 2.51, 12.0], ["Al", 1.31, 1, 6, 2.24, 2.38, 12.1], ["Al", -1.38, 1, 9, 2.48, 2.64, 13.7], ["Ni", 0.23, 1, 7, 2.37, 2.58, 12.6], ["Al", -0.64, 1, 8, 2.46, 2.56, 13.7], ["Ni", -1.67, 1, 7, 2.4, 2.46, 11.7], ["Ni", -2.06, 1, 7, 2.41, 2.47, 11.9], ["Ni", -1.27, 1, 7, 2.36, 2.46, 11.5], ["Ni", 1.68, 1, 8, 2.46, 2.57, 13.0], ["Ni", "bulk", null, 8, 2.48, 2.48, 11.7], ["Al", "bulk", null, 8, 2.48, 2.48, 11.7]]}, "r²SCAN_other_forms": [{"repeat_in_coincidence_cells": 2, "boundary_energy_J_m2": 1.173, "excess_volume_A3_per_A2": 0.36}, {"repeat_in_coincidence_cells": 2, "boundary_energy_J_m2": 1.206, "excess_volume_A3_per_A2": 0.35}], "r²SCAN_structure": {"about": "The relaxed bicrystal, in Cartesian Å. One boundary lies at z = 12.82, and the other at about -1.", "cell": [[4.05, 0.0, 0.0], [2.025, 11.633, 0.0], [0.0, -5.063, 25.642]], "atoms": ["Al 4.05 9.15 0.03", "Ni 2.02 10.53 0.04", "Al 4.05 6.30 0.15", "Ni 2.02 7.79 0.44", "Ni 2.02 5.04 0.83", "Al 4.05 3.60 0.98", "Ni 2.02 2.16 1.25", "Al 4.05 0.66 1.70", "Ni 4.05 10.90 1.82", "Al 2.02 9.48 2.15", "Ni 4.05 8.04 2.27", "Al 2.02 6.70 2.58", "Ni 4.05 5.33 2.70", "Al 2.02 3.90 3.01", "Ni 4.05 2.51 3.25", "Al 2.02 1.07 3.55", "Ni 4.05 -0.40 3.85", "Al 4.05 9.84 4.07", "Ni 2.02 8.43 4.34", "Al 4.05 7.03 4.56", "Ni 2.02 5.65 4.78", "Al 4.05 4.26 5.00", "Ni 2.02 2.86 5.26", "Al 4.05 1.43 5.51", "Ni 2.02 0.00 5.79", "Al 2.02 10.20 6.08", "Ni 4.05 8.77 6.33", "Al 2.02 7.37 6.59", "Ni 4.05 5.99 6.81", "Al 2.02 4.60 7.03", "Ni 4.05 3.20 7.25", "Al 2.02 1.80 7.51", "Ni 4.05 0.40 7.74", "Al 2.02 -1.07 8.04", "Ni 2.02 9.12 8.34", "Al 4.05 7.73 8.58", "Ni 2.02 6.31 8.89", "Al 4.05 4.93 9.01", "Ni 2.02 3.59 9.32", "Al 4.05 2.15 9.44", "Ni 2.02 0.73 9.77", "Al 4.05 -0.66 9.89", "Ni 4.05 9.48 10.34", "Al 2.02 8.03 10.61", "Ni 4.05 6.60 10.76", "Ni 4.05 3.84 11.15", "Al 2.02 5.34 11.44", "Ni 4.05 1.10 11.55", "Al 2.02 2.48 11.56", "Ni 4.05 -1.66 11.95", "Al 2.02 -0.28 12.19", "Al 4.05 8.20 12.66", "Ni 4.05 5.51 13.05", "Al 4.05 2.81 13.35", "Ni 4.05 0.25 13.80", "Ni 2.02 7.07 13.99", "Al 4.05 -2.14 14.13", "Al 2.02 4.57 14.21", "Ni 2.02 2.03 14.51", "Al 2.02 -0.40 15.00", "Ni 2.02 -2.95 15.17", "Al 4.05 6.30 15.29", "Ni 4.05 3.87 15.50", "Al 4.05 1.39 15.90", "Ni 4.05 -1.07 16.23", "Al 2.02 8.02 16.38", "Ni 2.02 5.56 16.55", "Al 2.02 3.11 16.80", "Ni 2.02 0.68 17.22", "Al 2.02 -1.82 17.41", "Ni 4.05 7.31 17.56", "Al 4.05 4.84 17.80", "Ni 4.05 2.43 18.14", "Al 4.05 -0.03 18.44", "Ni 4.05 -2.53 18.62", "Al 2.02 6.60 18.80", "Ni 2.02 4.14 19.10", "Al 2.02 1.73 19.43", "Ni 2.02 -0.74 19.67", "Al 2.02 -3.24 19.82", "Ni 4.05 5.89 20.01", "Al 4.05 3.45 20.43", "Ni 4.05 1.01 20.69", "Al 4.05 -1.45 20.85", "Ni 4.05 -4.00 21.00", "Al 2.02 5.18 21.33", "Ni 2.02 2.70 21.73", "Al 2.02 0.27 21.94", "Ni 2.02 -2.11 22.06", "Al 4.05 6.97 22.24", "Ni 4.05 4.54 22.73", "Al 4.05 2.00 23.03", "Al 4.05 -2.93 23.10", "Ni 4.05 -0.50 23.24", "Ni 2.02 6.32 23.44", "Al 2.02 3.76 23.88", "Ni 2.02 1.06 24.18", "Al 2.02 -1.64 24.58", "Al 2.02 -4.78 25.05", "Ni 4.05 -3.40 25.28"]}, "run_times": ["search for the boundary's low forms, on the learned potential NEP89 (in LAMMPS) and the learned potential PET-MAD, 2 runs: 562 to 570 s each on 16 vCPUs (AMD EPYC).", "r²SCAN relaxation of the bulk, in our DFT code (2 atoms): 13 s on 16 vCPUs (AMD EPYC).", "r²SCAN relaxation of one form of the boundary, with single points of it and of the perfect crystal, in our DFT code, 3 runs (100 atoms): 284 to 456 s each on 16 vCPUs (AMD EPYC, Intel Xeon).", "r²SCAN relaxation of one form of the boundary, with single points of it and of the perfect crystal, in our DFT code, 2 runs (200 to 204 atoms): 364 to 409 s each on 32 vCPUs (AMD EPYC).", "r²SCAN single points of the bicrystal and the perfect crystal, in our DFT code, 3 runs (100 to 204 atoms): 815 to 1,611 s each on 32 vCPUs (AMD EPYC).", "search for the weakest cut, on the learned potential PET-MAD (100 atoms): 112 s on 16 vCPUs (AMD EPYC).", "r²SCAN relaxation and single point of the cleaved cell, in our DFT code, 2 runs (100 atoms): 872 to 895 s each on 32 vCPUs (AMD EPYC).", "PBEsol relaxation of the bulk, in our DFT code (2 atoms): 12 s on 16 vCPUs (AMD EPYC).", "PBEsol single points of the bicrystal and the perfect crystal, in our DFT code (100 atoms): 669 s on 16 vCPUs (AMD EPYC).", "PBEsol single point of the cleaved cell, in our DFT code (100 atoms): 298 s on 32 vCPUs (Intel Xeon).", "RPBE relaxation of the bulk, in our DFT code (2 atoms): 17 s on 16 vCPUs (AMD EPYC).", "RPBE single points of the bicrystal and the perfect crystal, in our DFT code (100 atoms): 953 s on 16 vCPUs (AMD EPYC).", "RPBE single point of the cleaved cell, in our DFT code (100 atoms): 386 s on 32 vCPUs (AMD EPYC)."]}